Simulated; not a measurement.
{"property": "nucleation of a metal on a surface: a small cluster, flat against heaped", "metal": "Ta", "atoms": 6, "substrate": "bare β-Mo₂N(001)", "series": ["Ta clusters on bare β-Mo₂N(001), by the number of atoms", "Clusters of 6 atoms on bare β-Mo₂N(001), by the metal", "Clusters of 6 Ta atoms, by the substrate"], "slab": "The slab was cut from the bulk crystal, with 4 atomic layers. The lowest 2 are held at the bulk's places. Its cell has 96 atoms. In r²SCAN+rVV10 this slab is slightly lower with weak magnetic moments, which may be an artefact of the functional.", "method": "Plane-wave PAW DFT, with a dipole correction, a 3×3 k-mesh and 0.15 eV of Gaussian smearing, from which the energies are extrapolated to none. PBEsol (cutoff 510 eV) chose the structures. r²SCAN+rVV10 (510 eV) and RPBE (510 eV) relaxed those again wherever they give a value, with no wider search. All are on r²SCAN+rVV10's lattice. In the DFT code each final energy had a search for lower electronic states with collinear spins, which doesn't try every magnetic order. There is no spin–orbit, zero-point or thermal term, and no vibrations were calculated. The free atom is in each method's lowest state, which needn't be the real atom's.", "search": "The learned potentials PET-MAD-S v1.6.0 and PET-OMat-S v1.0.0 (with D3) and a third one relaxed 490 random, grown and altered starts, and any that split or came within 4.3 Å of its periodic image was dropped. PBEsol at 450 eV on a 2×2 k-mesh shifted off Γ began to relax 27 of their low structures, and went on with 9, of which 4 had the full settings. A potential also chose some of the relaxations' steps, but every structure here ends on DFT's own forces (at most 0.06 eV/Å, or 0.08 in the other relaxed methods).", "definitions": "A cluster is heaped if an atom sits on top of others, or stands over 1.2 Å above one and clearly further from the slab, so an upright one counts. Any other is called flat, and can be tilted, puckered or even three-dimensional. Either may be a saddle. One under which a bond of the slab has parted counts apart, as reacted. Reactions, alloying and defects weren't searched for. But for their difference, the energies are of the lower of flat and heaped, and a positive binding is a gain.", "known_errors": "This method missed our own marks against measurements. In r²SCAN+rVV10, dimers' binding on metals had a median error of 47% (0.09 eV; always guessing the measured median gives 34%), too strong in 6 of 14, with the right sign in 10 of 11 changes over 0.1 eV. Lone atoms' binding, nearly all on metals, had a median error of 26% (0.53 eV; always guessing the measured median gives 15%), too strong in 21 of 26, with the right sign in 48 of 62 changes over 0.1 eV. Whether the flat cluster of six is the lower gave the observed wetting in 50 of 59 pairs, and wrongly said 'wets' in 9 and 'does not wet' in 0, while guessing that metals alone are wetted gets 50. No nitride, silica or passivated face was among these. A search of twice the effort from another seed, on 25 random pairs of this sort, ended over 0.1 eV lower for 8 of 129 structures and as much higher for 1 (by at most 1.2 eV, or 11% of that one's binding against free atoms). It found 6 forms that the first hadn't, and missed 3. With a denser mesh (and a metal one layer thicker) or a wider sheet, the binding per atom of 12 clusters of four against free atoms moved by at most 0.09 eV (2%). Heaped less flat moved by at most 0.11 eV (10% of its mean size), but for one case whose new search missed the lowest heap, by 2.0 eV.", "doubts": ["Some of these results are doubtful; see the notes after them."], "energies_eV": {"heaped less flat, for the whole cluster (positive if flat is lower)": {"PBEsol": 0.54, "r²SCAN+rVV10": 0.45, "RPBE": 0.35}, "binding per atom, against lone adatoms": {"PBEsol": 0.8, "r²SCAN+rVV10": 0.93, "RPBE": 0.91}, "binding of the last atom, against a lone adatom": {"PBEsol": 1.19, "r²SCAN+rVV10": 1.24, "RPBE": 1.18}, "energy per atom over the bulk metal": {"PBEsol": 1.06, "r²SCAN+rVV10": 1.09, "RPBE": 1.17}, "binding per atom, against free atoms": {"PBEsol": 7.87, "r²SCAN+rVV10": 7.21, "RPBE": 6.31}, "binding against two clusters, of 4 and 2 atoms": {"PBEsol": 1.65, "r²SCAN+rVV10": 1.65, "RPBE": 1.71}, "binding against two clusters, of 3 and 3 atoms": {"PBEsol": 2.41, "r²SCAN+rVV10": 2.5, "RPBE": 2.32}}, "agreement_on_the_sign": {"heaped less flat, for the whole cluster (positive if flat is lower)": "all 3 methods agree", "binding per atom, against lone adatoms": "all 3 methods agree"}, "reacted_over_the_lowest_intact_in_PBEsol_eV": -0.58, "structures_in_PBEsol": {"surface_cell_ang": [[12.01, 0.0], [0.0, 12.01]], "flat": {"shape": "planar", "raised_atoms": 0, "distances_between_neighbours_ang": [2.61, 2.68, 2.7, 2.73, 2.81, 2.84, 2.88, 3.05, 3.47], "each_atom's_nearest_in_the_slab_ang": ["N 2.06", "Mo 2.56, Mo 2.78", "Mo 2.53, Mo 2.67, Mo 2.83", "N 1.99", "N 2.09", "Mo 2.66, Mo 2.70, Mo 2.73, Mo 2.90"], "heights_over_the_clean_slab's_highest_atom_but_H_ang": [1.71, 1.62, 1.53, 1.67, 1.74, 1.46], "largest_move_of_a_slab_atom_but_H_ang": 0.33, "bader_charge_e": 1.8, "atoms'_Hirshfeld_moments_muB": [0.0, 0.0, 0.0, 0.0, 0.0, 0.0], "moment_of_the_cell_muB": 0.0, "work_function_eV": 3.81, "binding_within_the_cluster_lifted_off_and_frozen_eV": 23.99, "binding_of_that_frozen_cluster_to_the_slab_eV": 23.24, "distance_to_its_periodic_image_ang": 6.4, "atoms_from_its_middle_ang": ["Ta 0.34 1.20 0.09", "Ta -0.26 -1.43 0.00", "Ta -2.54 1.19 -0.09", "Ta -3.10 -1.42 0.05", "Ta 2.43 -1.02 0.11", "Ta 3.13 1.47 -0.16"], "nearest_slab_atoms_ang": ["N -2.96 -1.73 -1.91", "N 0.12 1.44 -1.94", "N 3.18 -1.76 -1.69", "Mo 1.57 -0.10 -2.03", "Mo -1.37 -0.14 -1.91", "Mo -4.39 -0.07 -1.82", "Mo 1.71 2.96 -1.86", "Mo -1.45 2.86 -1.87", "Mo 4.61 2.90 -1.90", "Mo 4.61 -0.08 -1.85", "Mo -1.40 -3.11 -1.90", "Mo -4.55 -3.20 -1.87", "Mo -4.32 2.82 -1.88", "Mo 1.45 -3.13 -1.84", "N 3.12 4.49 -1.61", "N 6.12 1.44 -1.69"]}, "heaped": {"shape": "three-dimensional", "raised_atoms": 1, "distances_between_neighbours_ang": [2.56, 2.57, 2.57, 2.59, 2.7, 3.02, 3.05, 3.07, 3.08, 3.09], "each_atom's_nearest_in_the_slab_ang": ["Mo 2.66, Mo 2.69, Mo 2.70, Mo 2.97", "N 2.03", "Mo 2.66, Mo 2.72, Mo 2.73, Mo 2.76", "N 2.05", "N 2.05", "Mo 3.13"], "heights_over_the_clean_slab's_highest_atom_but_H_ang": [1.48, 1.68, 1.47, 1.66, 1.67, 2.97], "largest_move_of_a_slab_atom_but_H_ang": 0.4, "bader_charge_e": 1.82, "atoms'_Hirshfeld_moments_muB": [0.0, 0.0, 0.0, 0.0, 0.0, 0.0], "moment_of_the_cell_muB": 0.0, "work_function_eV": 3.75, "binding_within_the_cluster_lifted_off_and_frozen_eV": 25.62, "binding_of_that_frozen_cluster_to_the_slab_eV": 21.07, "distance_to_its_periodic_image_ang": 6.5, "atoms_from_its_middle_ang": ["Ta -0.76 1.46 -0.34", "Ta 2.31 1.36 -0.14", "Ta 2.08 -1.64 -0.35", "Ta -1.00 -1.58 -0.16", "Ta -3.27 0.51 -0.16", "Ta 0.65 -0.12 1.15"], "nearest_slab_atoms_ang": ["N 2.17 1.45 -2.17", "N -4.02 1.48 -1.80", "N -0.92 -1.67 -2.21", "Mo -2.34 -0.16 -2.26", "Mo 0.63 -0.11 -1.98", "Mo 0.66 2.91 -2.11", "Mo -2.33 2.85 -2.05", "Mo 0.63 -3.13 -2.10", "Mo 3.59 -3.10 -2.09", "Mo 3.64 -0.13 -2.05", "Mo 3.75 2.97 -2.07", "Mo -2.49 -3.21 -2.06", "Mo -5.41 -0.18 -2.07", "N -0.90 4.47 -1.83"]}, "reacted": {"shape": "planar", "distances_between_neighbours_ang": [2.76, 2.81, 2.81, 2.82, 2.93, 2.95, 2.97, 3.06], "each_atom's_nearest_in_the_slab_ang": ["Mo 2.61, Mo 2.66, Mo 2.74, Mo 2.97", "N 2.02", "N 1.93", "N 2.20, Mo 2.45", "Mo 2.56, Mo 2.59, Mo 2.72, Mo 2.76", "N 1.92"], "heights_over_the_clean_slab's_highest_atom_but_H_ang": [1.33, 1.64, 1.83, 1.55, 1.3, 1.5], "slab_bonds_parted": {"Mo–N": 6}, "largest_move_of_a_slab_atom_but_H_ang": 1.83, "bader_charge_e": 2.61, "atoms'_Hirshfeld_moments_muB": [0.0, 0.0, 0.0, 0.0, 0.0, 0.0], "moment_of_the_cell_muB": 0.0, "work_function_eV": 3.76, "distance_to_its_periodic_image_ang": 6.7, "atoms_from_its_middle_ang": ["Ta 0.28 -0.99 -0.19", "Ta -0.07 1.73 0.11", "Ta 2.76 -2.23 0.30", "Ta 2.58 0.81 0.03", "Ta -2.86 1.81 -0.23", "Ta -2.68 -1.13 -0.03"], "nearest_slab_atoms_ang": ["N -4.56 -1.26 -0.45", "N 3.97 -0.86 -0.31", "N 0.00 1.96 -1.89", "Mo 1.44 0.37 -2.10", "Mo -1.49 0.35 -1.81", "Mo 1.36 -2.87 -1.74", "Mo -1.58 3.40 -1.82", "Mo 4.35 -2.54 -1.76", "Mo -1.54 -2.71 -1.80", "Mo 4.49 0.36 -1.79", "Mo -4.51 3.31 -1.79", "Mo -4.62 0.30 -1.72", "Mo 1.62 3.36 -1.73", "Mo -4.69 -2.71 -1.75", "Mo -3.09 1.83 -3.58"]}}, "lone_adatom": {"binding_against_the_free_atom_eV": {"PBEsol": 7.07, "r²SCAN+rVV10": 6.28, "RPBE": 5.4}, "in_PBEsol": {"each_atom's_nearest_in_the_slab_ang": ["Mo 2.55, Mo 2.55, Mo 2.57, Mo 2.58"], "heights_over_the_clean_slab's_highest_atom_but_H_ang": [1.17], "largest_move_of_a_slab_atom_but_H_ang": 0.11, "bader_charge_e": 0.26, "atoms'_Hirshfeld_moments_muB": [0.0], "moment_of_the_cell_muB": 0.0, "work_function_eV": 3.76}}, "free_atom's_unpaired_electrons": {"PBEsol": 3.0, "r²SCAN+rVV10": 3.0, "RPBE": 3.0}, "bulk_metal_cohesive_energy_eV": {"PBEsol": 8.93, "r²SCAN+rVV10": 8.3, "RPBE": 7.48}, "clean_slab_in_PBEsol": {"work_function_eV": 3.91}, "other_runs": "Those of the lone adatom, the clean slab and the other references are in this pair's record of two atoms, and each smaller cluster's in its own.", "notes_on_the_results": {"doubts": ["With 6 Ta a learned potential gave a lower structure that came too near its periodic image, such as an endless chain, so a larger cell may hold a lower and longer shape.", "With 2, 3, 4, 5 and 6 Ta a reacted structure lies lower in PBEsol, so the intact ones that the energies use are only metastable.", "The clean slab is magnetic in r²SCAN+rVV10, which may be an artefact, and the energies there include whatever of that magnetism the metal quenches."]}, "run_times": ["relaxations with a learned potential, and not DFT, 5 runs (102 atoms): 1 to 10 s each on one shared H100.", "search for a cluster's structures on the learned potential PET-MAD-S v1.6.0 (102 atoms): 840 s on 8 vCPUs (AMD EPYC).", "search for a cluster's structures on the learned potential PET-OMat-S v1.0.0 (102 atoms): 503 s on 8 vCPUs (AMD EPYC).", "PBEsol points of a first look at a cluster, in the DFT code, 10 runs (102 atoms): 87 to 610 s each on 8 vCPUs (AMD EPYC, AMD EPYC 9755, Intel Xeon).", "PBEsol points of a first look at a cluster (first steps chosen on PET-MAD-S v1.6.0, corrected to them), in the DFT code, 10 runs (102 atoms): 113 to 470 s each on 8 vCPUs (AMD EPYC, Intel Xeon).", "PBEsol points of a first look at a cluster (first steps chosen on PET-OMat-S v1.0.0, corrected to them), in the DFT code, 7 runs (102 atoms): 113 to 355 s each on 8 vCPUs (AMD EPYC, AMD EPYC 9755, Intel Xeon).", "PBEsol points that relax a cluster (first steps chosen on PET-OMat-S v1.0.0, corrected to them), in the DFT code, 5 runs (102 atoms): 123 to 684 s each on 8 vCPUs (AMD EPYC 9755, Intel Xeon).", "PBEsol points that relax a cluster (first steps chosen on PET-MAD-S v1.6.0, corrected to them), in the DFT code, 3 runs (102 atoms): 134 to 250 s each on 8 vCPUs (AMD EPYC).", "PBEsol points that relax a cluster, in the DFT code (102 atoms): 172 s on 8 vCPUs (AMD EPYC).", "PBEsol points that relax a cluster, with the search for lower states (first steps chosen on PET-OMat-S v1.0.0, corrected to them), in the DFT code, 4 runs (102 atoms): 393 to 1,838 s each on 32 vCPUs (AMD EPYC, AMD EPYC 9755, Intel Xeon).", "r²SCAN+rVV10 points that relax a cluster, with the search for lower states (first steps chosen on PET-OMat-S v1.0.0, corrected to them), in the DFT code, 2 runs (102 atoms): 2,491 to 2,562 s each on 32 vCPUs (Intel Xeon).", "RPBE points that relax a cluster, with the search for lower states (first steps chosen on PET-OMat-S v1.0.0, corrected to them), in the DFT code, 2 runs (102 atoms): 577 to 685 s each on 32 vCPUs (AMD EPYC).", "PBEsol single points of a cluster lifted off its slab, with the search for lower states, in the DFT code, 2 runs (6 atoms): 121 to 246 s each on 8 vCPUs (AMD EPYC 9755)."]}